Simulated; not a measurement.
{"material": "Fm-3m YN(100) on P-4m2 Si₃Ge(110) [diamond structure (100)]", "family": "junctions of semiconductors and insulators", "design": {"substrate": "Si3Ge", "film": "YN", "fit": 1}, "method": "One abrupt interface between two stoichiometric slabs in vacuum, at 0 K, with the film strained to the substrate. Indices are on the axes of each space group's standard setting. Each crystal was relaxed beforehand in r²SCAN+rVV10 in VASP. The learned potential PET-MAD ranked its faces and endings, and with D3 chose the arrangement, and but for magnetic metals and some other magnets set the film's thinning and inner displacements and each slab's far face, which DFT holds as they are. r²SCAN+rVV10 in our DFT code (PAW, 480 eV, dipole correction) relaxed up to 6 Å on each side of the interface, and the same atoms of each slab alone, for up to three pairs of endings. The values are those of the pair with the highest work of separation less the cost of its two cuts, which is the potential's less what the bare slabs gain in DFT. Band edges are those of the unstrained bulk crystals in HSE06, plus any spin–orbit shift from r²SCAN in VASP, lined up by the atoms' potentials in each slab's middle, and followed to the interface along any field there.", "check_against_measurements": {"summary": "The valence offsets were compared with published measurements on 103 pairs, whatever face was measured, and the conduction offsets on 40, many of them derived from measured gaps. They were 0.91 and 0.93 eV off (root mean square). Half of the valence offsets were within 0.38 eV, but 19 missed by over 1 eV, and the worst by 3.9 eV. Sorted afterwards, those with a face that is said to be made neutral by a partly filled plane, or with a warning of a field, did no better than predicting no change, and those with a gap of over 6 eV were about 1.2 eV off. The work and the dipole are unchecked. About a fifth of the library was added after this comparison: most of its magnets, ordered alloys and semimetals, every crystal of over 24 atoms, and those with Pr, Nd or a noble gas.", "properties": {"valence offset": {"bar": "missed, with a mean error in a change of 0.92 eV, against a bar of 0.35 and 1.76 for predicting no change", "least_change_taken_as_resolved": "0.95 eV"}, "conduction offset": {"bar": "missed, with a mean error in a change of 0.70 eV, against a bar of 0.35 and 1.42 for predicting no change", "least_change_taken_as_resolved": "0.95 eV"}}}, "known_limit": "Our DFT code often warns that a k-mesh, which is shifted off Γ, lacks the crystal's symmetry. For 107 bulk crystals with that warning, the HSE06 gaps were within 0.1 eV of VASP's. Its effect on the slabs is untested.", "warnings": ["Under this face, Si₃Ge's ordered cell has planes with unlike shares of Si and Ge, where a random alloy's are alike. So its bare levels and the values belong to this ordering and ending, and needn't be the alloy's.", "Si₃Ge is a small ordered cell, which stands for a crystal whose mixed atoms are usually disordered. Its gap and band edges may differ from a random one's by a few tenths of an eV.", "Nothing tests how far the two crystals would react in time, or whether this interface could be grown. Other faces, endings or oxygen contents can give very different values."], "caution": "Some of these results are doubtful; see the notes after them.", "substrate": {"formula": "Si3Ge", "space_group": "P-4m2", "lattice_lengths_A": [3.868, 3.868, 5.496], "face": "(110)", "cells_in_the_ending": 1, "outer_planes_before_relaxing": "Si, SiGe at 1.4 Å, Si₂ at 2.7 Å (the cut goes through a plane of Si₂, and leaves it partly filled, with Si)", "on_the_relaxed_bare_face": "each element's outermost atom lies at a depth of 0.0 Å for Si and 0.5 Å for Ge", "hse06_gap_eV": 0.82, "r2scan_rvv10_gap_without_spin_orbit_coupling_eV": 0.47, "spin_orbit_coupling_included": true, "bare_ionisation_energy_eV": 4.98, "bare_electron_affinity_eV": 4.15}, "film": {"formula": "YN", "space_group": "Fm-3m", "lattice_lengths_A": [4.887, 4.887, 4.887], "face": "(100)", "cells_in_the_ending": 1, "outer_planes_before_relaxing": "YN, YN at 2.4 Å", "on_the_relaxed_bare_face": "each element's outermost atom lies at a depth of 0.0 Å for Y and 0.0 Å for N", "note": "The lattice lengths are the unstrained crystal's, and the bare levels the strained film's.", "hse06_gap_eV": 1.06, "r2scan_rvv10_gap_without_spin_orbit_coupling_eV": 0.55, "spin_orbit_coupling_included": true, "bare_ionisation_energy_eV": 4.03, "bare_electron_affinity_eV": 2.97}, "fit": "5 cells of YN(100) on 2 of Si₃Ge(110), with [031] along [1-1-1], in 60.1 Å² and 180 atoms; the film is strained by +0.6% and +0.1% in the plane and +0.1% along its normal", "values": {"valence_offset_eV": -1.14, "conduction_offset_eV": -0.9, "work_of_separation_J_per_m2": 1.68, "shortest_distance_across_A": 1.8, "interface_dipole_eV": -2.08, "alignment": "a broken gap (type III), with the lower conduction edge in YN and the higher valence edge in Si₃Ge"}, "standard_errors": {"valence_offset_eV": 0.2, "conduction_offset_eV": 0.2, "interface_dipole_eV": 0.2}, "definitions": {"valence_offset_eV": "The film's valence edge less the substrate's.", "conduction_offset_eV": "The film's conduction edge less the substrate's.", "work_of_separation_J_per_m2": "The energy to part the interface into two relaxed slabs, with the film still strained.", "shortest_distance_across_A": "The shortest distance between an atom of the substrate and one of the film.", "interface_dipole_eV": "How far joining raises the film's levels against the substrate's, from where a common vacuum level puts them.", "standard_errors": "Rough allowances for tied endings, a field in a slab, charge in r²SCAN's bands or a semimetal's gap on the k-mesh. They aren't statistical, and leave out the method's own error."}, "search": ["the learned potential PET-MAD, with D3's dispersion, relaxed 32 placings, and has a work of separation of 1.80 J/m² for this one", "Si₃Ge ends, before relaxing and in one cell of its face, in Si, SiGe at 1.4 Å, Si₂ at 2.7 Å (the cut goes through a plane of Si₂, and leaves it partly filled, with Si)", "YN ends, before relaxing and in one cell of its face, in YN, YN at 2.4 Å", "Si₃Ge's indices are on its ordered cell's axes, and its (110) is the (100) face of its parent diamond structure", "the far face of Si₃Ge, away from the interface, is capped with hydrogen, which the count of atoms includes"], "other_endings": [], "bonding": "shortest distance across 1.80 Å (N–Si, the film's atom first); contacts within 1.17 times their covalent radii and 0.7 Å of both atoms' shortest: N–Si 3.3 per nm² at 1.80 Å, Y–Ge 3.3 per nm² at 3.06 Å, Y–Si 3.3 per nm² at 3.10–3.11 Å", "structure": {"cell_A": [[5.47, 5.496, 0.0], [-5.47, 5.496, 0.0], [0.0, 0.0, 64.0]], "symbols": "Si Ge Si Si Si Ge Si Si Si Ge Si Si Si Ge Si Si Si Ge Si Si Si Ge Si Si Si Ge Si Si Si Ge Si Si Si Ge Si Si H H H H Si Ge Si Si Si Ge Si Si Si Ge Si Si Si Ge Si Si Si Ge Si Si Si Ge Si Si Si Ge Si Si Si Ge Si Si Si Ge Si Si H H H H Y N Y N Y N Y N Y N Y N Y N Y N Y N Y N Y N Y N Y N Y N Y N Y N Y N Y N Y N Y N Y N Y N Y N Y N Y N Y N Y N Y N Y N Y N Y N Y N Y N Y N Y N Y N Y N Y N Y N Y N Y N Y N Y N Y N Y N Y N Y N Y N Y N Y N", "substrate_atoms": 80, "positions_from_the_learned_potential_A": [[-1.43, 6.9, 8.38], [-0.07, 0.07, 9.74], [-2.69, 8.21, 9.8], [1.35, 1.4, 11.11], [-1.34, 9.6, 11.11], [-2.74, 5.49, 12.47], [0.01, 2.76, 12.49], [-1.37, 6.9, 13.84], [1.37, 4.09, 13.85], [0.0, 0.0, 15.22], [2.74, 2.75, 15.22], [1.37, 1.4, 16.59], [-1.37, 9.59, 16.59], [-2.74, 5.5, 17.95], [0.0, 2.75, 17.95], [-1.37, 6.9, 19.32], [1.37, 4.09, 19.32], [0.0, 0.0, 20.69], [2.74, 2.75, 20.69], [1.37, 1.4, 22.06], [-1.37, 9.59, 22.06], [-2.74, 5.5, 23.42], [0.0, 2.75, 23.42], [-1.37, 6.9, 24.79], [1.37, 4.09, 24.79], [0.0, 0.0, 26.16], [2.74, 2.75, 26.16], [1.38, 1.4, 27.55], [-1.35, 9.55, 27.51], [-2.73, 5.49, 28.98], [0.0, 2.75, 28.89], [-1.34, 6.89, 30.37], [1.37, 4.18, 30.2], [5.31, 5.39, 31.78], [1.18, 2.11, 32.78], [2.93, 3.07, 31.54], [-2.29, 6.05, 7.51], [-0.57, 7.74, 7.5], [-4.7, 4.77, 8.76], [1.96, 3.56, 8.89], [4.04, 6.9, 8.38], [-0.07, 5.57, 9.74], [-2.69, 2.71, 9.8], [1.35, 6.9, 11.11], [-1.34, 4.1, 11.11], [2.73, 5.49, 12.47], [0.01, 8.25, 12.49], [-1.37, 1.41, 13.84], [1.37, 9.59, 13.85], [0.0, 5.5, 15.22], [-2.74, 2.75, 15.22], [1.37, 6.9, 16.59], [-1.37, 4.09, 16.59], [2.74, 5.5, 17.95], [-0.0, 8.24, 17.95], [-1.37, 1.4, 19.32], [1.37, 9.59, 19.32], [0.0, 5.5, 20.69], [-2.74, 2.75, 20.69], [1.37, 6.9, 22.06], [-1.37, 4.09, 22.06], [2.74, 5.5, 23.42], [-0.0, 8.24, 23.42], [-1.37, 1.4, 24.79], [1.37, 9.59, 24.79], [0.0, 5.5, 26.16], [-2.74, 2.75, 26.16], [1.35, 6.93, 27.51], [-1.38, 4.09, 27.55], [2.74, 5.49, 28.78], [0.0, 8.24, 28.94], [4.11, 6.8, 30.2], [1.35, 9.58, 30.37], [0.16, 5.58, 31.79], [2.53, 7.9, 31.54], [-1.18, 3.33, 32.78], [3.18, 6.05, 7.51], [-0.57, 2.25, 7.5], [0.78, 4.77, 8.76], [-3.51, 3.56, 8.89], [0.55, 9.86, 56.5], [1.64, 7.66, 56.46], [-0.54, 1.07, 54.12], [0.55, 9.86, 54.14], [0.55, 9.86, 51.67], [-1.64, 8.76, 51.67], [1.65, 7.66, 49.23], [0.55, 9.86, 49.23], [0.55, 9.86, 46.78], [-2.73, 5.46, 46.78], [-0.54, 1.07, 44.34], [0.55, 9.86, 44.34], [0.55, 9.86, 41.89], [-1.64, 8.76, 41.89], [-0.54, 1.07, 39.44], [0.55, 9.86, 39.44], [0.57, 9.83, 37.0], [-2.73, 5.47, 36.91], [-0.63, 0.92, 34.62], [0.58, 9.8, 34.72], [-1.64, 3.26, 56.5], [-0.55, 1.07, 56.46], [-2.73, 5.46, 54.12], [-1.64, 3.27, 54.14], [-1.64, 3.26, 51.67], [1.65, 7.66, 51.67], [-0.54, 1.07, 49.23], [-1.64, 3.26, 49.23], [-1.64, 3.26, 46.78], [0.55, 4.36, 46.78], [-2.73, 5.46, 44.34], [-1.64, 3.26, 44.34], [-1.64, 3.26, 41.89], [1.65, 7.66, 41.89], [-2.73, 5.46, 39.44], [-1.64, 3.26, 39.44], [-1.63, 3.26, 36.98], [0.54, 4.35, 36.98], [-2.73, 5.47, 34.58], [-1.57, 3.32, 34.53], [-0.54, 6.56, 56.5], [0.55, 4.36, 56.46], [-1.63, 8.76, 54.12], [-0.55, 6.56, 54.14], [-0.54, 6.56, 51.67], [-2.73, 5.46, 51.67], [0.55, 4.36, 49.23], [-0.54, 6.56, 49.23], [-0.54, 6.56, 46.78], [1.65, 7.66, 46.78], [-1.64, 8.76, 44.34], [-0.54, 6.56, 44.34], [-0.54, 6.56, 41.89], [-2.73, 5.46, 41.89], [-1.64, 8.76, 39.44], [-0.54, 6.56, 39.44], [-0.55, 6.6, 37.0], [1.67, 7.68, 36.98], [-1.57, 8.79, 34.48], [-0.58, 6.63, 34.72], [2.74, 5.46, 56.5], [-1.64, 8.76, 56.46], [1.65, 7.66, 54.12], [2.74, 5.46, 54.14], [2.74, 5.46, 51.67], [0.55, 4.36, 51.67], [-1.64, 8.76, 49.23], [2.74, 5.46, 49.23], [2.74, 5.46, 46.78], [-0.54, 1.07, 46.78], [1.65, 7.66, 44.34], [2.74, 5.46, 44.34], [2.74, 5.46, 41.89], [0.55, 4.36, 41.89], [1.65, 7.66, 39.44], [2.74, 5.46, 39.44], [2.74, 5.46, 37.03], [-0.54, 1.09, 36.98], [1.58, 7.64, 34.48], [2.74, 5.47, 34.75], [1.65, 2.16, 56.5], [-2.73, 5.46, 56.46], [0.55, 4.36, 54.12], [1.64, 2.17, 54.14], [1.65, 2.16, 51.67], [-0.54, 1.07, 51.67], [-2.73, 5.46, 49.23], [1.65, 2.16, 49.23], [1.65, 2.16, 46.78], [-1.64, 8.76, 46.78], [0.55, 4.36, 44.34], [1.65, 2.16, 44.34], [1.65, 2.16, 41.89], [-0.54, 1.07, 41.89], [0.55, 4.36, 39.44], [1.65, 2.16, 39.44], [1.64, 2.18, 36.99], [-1.67, 8.75, 36.99], [0.64, 4.52, 34.62], [1.57, 2.12, 34.52]], "relaxed_positions_A": [[-1.43, 6.9, 8.38], [-0.07, 0.07, 9.74], [-2.69, 8.21, 9.8], [1.35, 1.4, 11.11], [-1.34, 9.6, 11.11], [-2.74, 5.49, 12.47], [0.01, 2.76, 12.49], [-1.37, 6.9, 13.84], [1.37, 4.09, 13.85], [0.0, 0.0, 15.22], [2.74, 2.75, 15.22], [1.37, 1.4, 16.59], [-1.37, 9.59, 16.59], [-2.74, 5.5, 17.95], [0.0, 2.75, 17.95], [-1.37, 6.9, 19.32], [1.37, 4.09, 19.32], [0.0, 0.0, 20.69], [2.74, 2.75, 20.69], [1.37, 1.4, 22.06], [-1.37, 9.59, 22.06], [-2.74, 5.5, 23.42], [0.0, 2.75, 23.42], [-1.37, 6.9, 24.79], [1.37, 4.09, 24.79], [0.0, 0.0, 26.16], [2.74, 2.75, 26.16], [1.38, 1.39, 27.55], [-1.35, 9.55, 27.52], [-2.73, 5.49, 28.97], [0.0, 2.75, 28.89], [-1.34, 6.89, 30.38], [1.36, 4.17, 30.21], [5.35, 5.43, 31.77], [1.17, 2.11, 32.79], [2.93, 3.06, 31.54], [-2.29, 6.05, 7.51], [-0.57, 7.74, 7.5], [-4.7, 4.77, 8.76], [1.96, 3.56, 8.89], [4.04, 6.9, 8.38], [-0.07, 5.57, 9.74], [-2.69, 2.71, 9.8], [1.35, 6.9, 11.11], [-1.34, 4.1, 11.11], [2.73, 5.49, 12.47], [0.01, 8.25, 12.49], [-1.37, 1.41, 13.84], [1.37, 9.59, 13.85], [0.0, 5.5, 15.22], [-2.74, 2.75, 15.22], [1.37, 6.9, 16.59], [-1.37, 4.09, 16.59], [2.74, 5.5, 17.95], [0.0, 8.24, 17.95], [-1.37, 1.4, 19.32], [1.37, 9.59, 19.32], [0.0, 5.5, 20.69], [-2.74, 2.75, 20.69], [1.37, 6.9, 22.06], [-1.37, 4.09, 22.06], [2.74, 5.5, 23.42], [0.0, 8.24, 23.42], [-1.37, 1.4, 24.79], [1.37, 9.59, 24.79], [0.0, 5.5, 26.16], [-2.74, 2.75, 26.16], [1.35, 6.93, 27.52], [-1.38, 4.1, 27.55], [2.74, 5.49, 28.8], [0.0, 8.24, 28.95], [4.12, 6.81, 30.21], [1.35, 9.59, 30.37], [0.12, 5.54, 31.78], [2.54, 7.91, 31.54], [-1.17, 3.34, 32.8], [3.18, 6.05, 7.51], [-0.57, 2.25, 7.5], [0.78, 4.77, 8.76], [-3.51, 3.56, 8.89], [0.55, 9.87, 56.5], [1.64, 7.67, 56.46], [-0.54, 1.07, 54.12], [0.54, 9.87, 54.14], [0.55, 9.87, 51.67], [-1.64, 8.77, 51.67], [1.64, 7.67, 49.23], [0.55, 9.87, 49.23], [0.55, 9.87, 46.78], [-2.73, 5.47, 46.78], [-0.55, 1.07, 44.33], [0.55, 9.87, 44.33], [0.55, 9.87, 41.89], [-1.64, 8.77, 41.89], [-0.55, 1.07, 39.44], [0.55, 9.87, 39.44], [0.56, 9.84, 37.01], [-2.73, 5.47, 36.93], [-0.64, 0.92, 34.63], [0.57, 9.8, 34.72], [-1.64, 3.27, 56.5], [-0.55, 1.07, 56.46], [-2.73, 5.47, 54.12], [-1.64, 3.27, 54.14], [-1.64, 3.27, 51.67], [1.64, 7.67, 51.67], [-0.55, 1.07, 49.23], [-1.64, 3.27, 49.23], [-1.64, 3.27, 46.78], [0.55, 4.37, 46.78], [-2.73, 5.47, 44.33], [-1.64, 3.27, 44.33], [-1.64, 3.27, 41.89], [1.64, 7.67, 41.89], [-2.73, 5.47, 39.44], [-1.64, 3.27, 39.44], [-1.64, 3.26, 36.99], [0.55, 4.36, 37.0], [-2.73, 5.47, 34.57], [-1.58, 3.32, 34.55], [-0.55, 6.57, 56.5], [0.54, 4.37, 56.46], [-1.64, 8.77, 54.12], [-0.55, 6.57, 54.14], [-0.55, 6.57, 51.67], [-2.73, 5.47, 51.67], [0.55, 4.37, 49.23], [-0.55, 6.57, 49.23], [-0.55, 6.57, 46.78], [1.64, 7.67, 46.78], [-1.64, 8.77, 44.33], [-0.55, 6.57, 44.33], [-0.55, 6.57, 41.89], [-2.73, 5.47, 41.89], [-1.64, 8.77, 39.44], [-0.55, 6.57, 39.44], [-0.55, 6.6, 37.01], [1.67, 7.68, 37.01], [-1.57, 8.79, 34.49], [-0.57, 6.64, 34.72], [2.74, 5.47, 56.5], [-1.64, 8.77, 56.46], [1.65, 7.67, 54.12], [2.73, 5.47, 54.14], [2.74, 5.47, 51.67], [0.55, 4.37, 51.67], [-1.64, 8.77, 49.23], [2.74, 5.47, 49.23], [2.74, 5.47, 46.78], [-0.55, 1.07, 46.78], [1.64, 7.67, 44.33], [2.74, 5.47, 44.33], [2.74, 5.47, 41.89], [0.55, 4.37, 41.89], [1.64, 7.67, 39.44], [2.74, 5.47, 39.44], [2.74, 5.47, 37.04], [-0.54, 1.08, 37.0], [1.58, 7.65, 34.48], [2.74, 5.47, 34.76], [1.64, 2.17, 56.5], [-2.74, 5.47, 56.46], [0.55, 4.37, 54.12], [1.64, 2.17, 54.14], [1.64, 2.17, 51.67], [-0.55, 1.07, 51.67], [-2.73, 5.47, 49.23], [1.64, 2.17, 49.23], [1.64, 2.17, 46.78], [-1.64, 8.77, 46.78], [0.55, 4.37, 44.33], [1.64, 2.17, 44.33], [1.64, 2.17, 41.89], [-0.55, 1.07, 41.89], [0.55, 4.37, 39.44], [1.64, 2.17, 39.44], [1.64, 2.18, 36.99], [-1.67, 8.75, 37.01], [0.64, 4.52, 34.62], [1.58, 2.12, 34.55]], "largest_force_eV_per_A": 0.075}, "notes_on_the_results": {"warnings": ["Alone, the slab of Si₃Ge has states deep in its gap, as a face that isn't fully reconstructed does. Its bare levels, the dipole and the work may therefore be far from a real surface's, and so may the line-up where the crystals hardly bond.", "In r²SCAN's narrower gaps the two crystals' bands overlap, so charge that passes between them may make the offsets too small.", "The joined cell has rearranged, moving an atom of Si in Si₃Ge by 2.1 Å, and another search could end elsewhere.", "Alone, the slab of Si₃Ge has rearranged, moving an atom of Si by 2.4 Å, much as in the joined cell. Its bare levels are that slab's, and the work is measured against it."]}, "run_times": ["structure search with the learned potential PET-MAD and D3 (180 atoms): 266 s on 16 vCPUs (AMD EPYC).", "r²SCAN+rVV10 potentials and edges of a bulk crystal in our DFT code, 2 runs (2 to 4 atoms): 4 s each on 16 vCPUs (AMD EPYC).", "HSE06 band edges of a bulk crystal in our DFT code, 2 runs (2 to 4 atoms): 5 to 7 s each on 16 vCPUs (AMD EPYC).", "r²SCAN+rVV10 relaxation of a slab in our DFT code, 3 runs (80 to 180 atoms): 44 to 211 s each on 16 vCPUs (AMD EPYC).", "r²SCAN+rVV10 single point of a slab in our DFT code, 3 runs (80 to 180 atoms): 76 to 494 s each on 16 vCPUs (Intel Xeon)."]}